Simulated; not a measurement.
{"reaction": "Ru(acac)2(CO)2 + SiH2Cl2 → RuH(acac)(CO)2 + SiHCl2OC(CH3)(CHC(CH3)(O))", "what": "Exchange of ligands in the gas: acac on Ru changes places with H on the Si of SiH2Cl2.", "abbreviations": {"acac": "acetylacetonate, C5H7O2"}, "about": "One reaction of two uncharged molecules in the gas. The first is a precursor for atomic layer or chemical vapour deposition, a fragment of one or the product of its earlier exchanges, and the other a co-reactant, etchant, by-product or radical that it may meet. Such reactions run where doses overlap, and are only analogues of those on a surface. The reaction was listed by rule, so the same pair may react faster in another way, and its molecules may never have been made. Each is taken as a monomer, though some, such as BH3 and many of Al's, dimerise. Formulas show which atoms are joined, and no multiple bonds.", "method": {"program": "PySCF 2.15.1, in Gaussian basis sets with density fitting. Elements beyond Kr have scalar-relativistic core potentials, and lighter ones no relativity.", "search": "The learned potential OrbMol-v2 searched each molecule's shapes, conformers and spins. It sought the path from random guesses with the bonds half made, and by drawing the free molecules together, and followed each saddle down on both sides. Isomers of one complex are taken to interconvert freely.", "structures": "The lowest few forms of each molecule and the lowest path's saddles were relaxed in ωB97X-D3(BJ), in def2-TZVP with def2-SVP on C and H. So were that path's intermediates, and the reactants' complex and the deepest one where the potential binds them by over 34 kJ/mol, in one whole spin. That functional also gave the harmonic vibrations (by finite differences), the dipoles, the Mayer bond orders and the Hirshfeld charges, whose free atoms are spherical, spin-restricted Hartree–Fock ones. A structure that is marked as repeated is ωB97X-V's instead, as are its vibrations.", "energies": "Single points on those structures in def2-TZVPD, with no counterpoise correction. ωB97M-V is the main method, and each molecule has the spin that is lowest in it. Open shells are unrestricted, and so is a singlet saddle, pair's complex or molecule with a partly filled d shell, where ωB97X-D3(BJ) finds that lower. Those states were tested for stability only in that functional, from which the others start. The d⁰ molecules of Cr, Ru and Os were tested too, unless a doubt says otherwise, but are taken as open shells only where all four functionals prefer that by 8 kJ/mol or more, since exact exchange favours it. Other singlet molecules are restricted and untested. r²SCAN has no exact exchange, and usually puts barriers too low. Spin–orbit coupling is left out, but for the levels of free O, OH and halogen atoms, which are from separate first-order PBE0 runs in our DFT code.", "thermal_terms": "Ideal gases at 1 bar, of rigid rotors with unscaled harmonic vibrations, each in one conformer. The entropy of modes under about 100 cm⁻¹ is damped by Grimme's formula. All the methods share these terms.", "rates": "Transition-state theory from the free reactants over each saddle, with Eckart's tunnelling. That is in series with their meeting, as hard spheres 5 Å across, and with the products' parting, by detailed balance with such a meeting (or for a single product, with its falling apart at kT/h). They're forward rates, in the limit of high pressure, with any complex in a steady state. An error of 10 kJ/mol changes one eightfold at 300 °C. The shared entropies' error can be tenfold too, and isn't in the spread."}, "known_errors": ["Against measurements on small molecules, ωB97M-V missed three of our five marks. Its reaction enthalpies are off by 7 kJ/mol on average (8%) in 27 cases with no transition metal, which passed, and by 20 (24%) in 14 with one, which missed. Its 16 rates of abstraction are off threefold on average, which passed. Its 12 other rates are off twentyfold, and their changes between like cases by 106%, which missed. The worst are its only two of transition metals: Ti(NMe2)4 with NH3 is ten million times too slow, for no known reason, and Fe(CO)4 with H2, which changes spin, 20,000 times too fast. Its 20 activation energies are off by 7 kJ/mol (42%), which missed. In that order CCSD(T), which lacks that Ti case, is off by 6%, 16%, elevenfold, eightfold and 21%. Four more cases have no calculated rate. Nearly all the rates are of silanes and germanes, and none is of Mo, W, Ru, Rh or Ir, nor of an exchange between centres, a silylation, an addition to an oxo or a transfer of O.", "In 47 random cases with a rate, most of them small, a separate search from other random starts gave one over ten times higher in 1 (2%), by 300,000 times, and over ten times lower in 2.", "DFT refines only the potential's lowest saddle for a stage, unless that fails. "], "molecules": {"Ru(acac)2(CO)2": {"spin": "singlet", "reacting_bonds": ["Ru–O 2.05 Å, order 0.52; summed over that group's 2 donor atoms, 0.96"], "charges_e": ["Ru +0.45"], "dipole_D": 2.99, "symmetry_number": 2}, "SiH2Cl2": {"spin": "singlet", "reacting_bonds": ["Si–H 1.47 Å, order 0.94"], "charges_e": ["Si +0.35"], "dipole_D": 1.23, "symmetry_number": 2}, "RuH(acac)(CO)2": {"spin": "singlet", "reacting_bonds": ["Ru–H 1.54 Å, order 0.95"], "charges_e": ["Ru +0.36"], "dipole_D": 3.61, "symmetry_number": 1}, "SiHCl2OC(CH3)(CHC(CH3)(O))": {"spin": "singlet", "reacting_bonds": ["Si–O 1.72 Å, order 0.91; summed over that group's 2 donor atoms, 1.53"], "charges_e": ["Si +0.37"], "dipole_D": 7.46, "symmetry_number": 1}}, "reaction_enthalpy_at_298_K_kJ_mol": {"ωB97M-V": -10.1, "PW6B95-D3(BJ)": -19.0, "PBE0-D3(BJ)": -20.4, "r²SCAN-D4": -5.8, "range": "14.6 kJ/mol, 106% of their mean size", "signs": "agree"}, "of_which_zero_point_kJ_mol": 0.8, "reaction_entropy_at_298_K_J_mol_K": 22.8, "ωB97M-V_reaction_free_energy_at_1_bar_kJ_mol": {"100 °C": -19.1, "200 °C": -22.0, "300 °C": -25.1, "400 °C": -28.3}, "paths": [{"whole_spin": "singlet", "tries": 192, "path": "The lowest found. A lower one may exist.", "stages": [{"repeated": "So it was repeated in ωB97X-V, which gave any structure and vibrations here. ", "saddle_between": "the reactants' complex and an intermediate with both the old and the new bonds, by descents on the potential, whose saddle is like this one", "imaginary_mode_cm-1": "94i", "enthalpy_over_the_free_reactants_at_298_K_kJ_mol": {"ωB97M-V": 68.9, "PW6B95-D3(BJ)": 63.3, "PBE0-D3(BJ)": 69.6, "r²SCAN-D4": 76.8, "range": "13.5 kJ/mol, 19% of their mean size", "signs": "agree"}, "of_which_zero_point_kJ_mol": 1.3, "entropy_at_298_K_J_mol_K": -188.4, "parting": ["Ru–O 2.10 Å, order 0.41; summed over that group's 2 donor atoms, 0.48", "Si–H 1.51 Å, order 0.78"], "forming": ["Ru–H 2.12 Å, order 0.16", "Si–O 1.88 Å, order 0.58"], "charge_on_the_first_reactants_atoms_e": 0.31, "structure_Å": "Ru 0.00 0.00 0.00; C 0.46 1.64 3.97; H 0.31 2.64 4.39; H 1.49 1.30 4.17; H -0.23 0.93 4.45; C 0.22 1.61 2.48; O 0.41 0.46 1.94; C -0.20 2.77 1.81; H -0.34 3.66 2.41; C -0.44 2.89 0.43; C -0.87 4.22 -0.14; H -0.39 4.38 -1.11; H -0.65 5.05 0.55; H -1.96 4.17 -0.30; O -0.35 1.96 -0.44; C 1.51 -3.85 1.45; H 1.39 -4.56 2.28; H 1.48 -4.39 0.49; H 2.50 -3.37 1.52; C 0.44 -2.78 1.43; O 0.52 -1.99 0.45; C -0.52 -2.77 2.48; H -0.38 -3.49 3.29; C -1.66 -1.99 2.48; C -2.65 -2.06 3.61; H -2.74 -1.08 4.10; H -3.65 -2.31 3.21; H -2.35 -2.81 4.36; O -1.91 -1.20 1.49; C 1.75 0.19 -0.53; O 2.83 0.33 -0.85; C -0.51 -0.53 -1.76; O -0.82 -0.84 -2.81; Cl -3.93 2.20 0.72; Si -3.03 0.30 1.25; H -2.80 0.69 2.66; H -2.07 0.46 0.10; Cl -4.68 -0.89 0.88"}, {"saddle_between": "an intermediate with both the old and the new bonds and the products' complex, by descents on the potential, whose saddle is like this one", "imaginary_mode_cm-1": "55i", "enthalpy_over_the_free_reactants_at_298_K_kJ_mol": {"ωB97M-V": 69.4, "PW6B95-D3(BJ)": 66.2, "PBE0-D3(BJ)": 72.9, "r²SCAN-D4": 82.1, "range": "15.9 kJ/mol, 22% of their mean size", "signs": "agree"}, "of_which_zero_point_kJ_mol": 4.9, "entropy_at_298_K_J_mol_K": -196.9, "parting": ["Ru–O 2.15 Å, order 0.37; summed over that group's 2 donor atoms, 0.39", "Si–H 1.62 Å, order 0.53"], "forming": ["Ru–H 1.75 Å, order 0.41", "Si–O 1.74 Å, order 0.85"], "other_bonds_between_the_two": ["Ru–Si 3.10 Å, order 0.18"], "charge_on_the_first_reactants_atoms_e": 0.25, "structure_Å": "Ru 0.00 0.00 0.00; C 0.12 2.58 4.15; H -0.67 3.24 4.54; H 1.10 2.93 4.48; H -0.03 1.57 4.56; C 0.05 2.51 2.65; O 1.03 1.95 1.99; C -0.98 3.08 1.94; H -1.70 3.71 2.47; C -1.12 2.93 0.52; C -1.99 3.93 -0.21; H -1.32 4.67 -0.69; H -2.66 4.47 0.46; H -2.56 3.43 -1.00; O -0.58 2.06 -0.18; C 0.32 -4.25 0.57; H -0.36 -4.97 1.03; H 0.41 -4.45 -0.51; H 1.32 -4.36 1.02; C -0.12 -2.82 0.79; O 0.41 -1.99 -0.01; C -1.00 -2.54 1.85; H -1.37 -3.39 2.42; C -1.25 -1.27 2.37; C -1.96 -1.14 3.70; H -1.20 -0.93 4.47; H -2.65 -0.28 3.67; H -2.50 -2.05 3.97; O -0.89 -0.16 1.86; C 0.96 0.20 -1.61; O 1.56 0.32 -2.58; C -1.63 -0.34 -0.92; O -2.60 -0.56 -1.47; Cl 2.29 -1.55 2.52; Si 2.04 0.56 2.27; H 2.02 0.73 3.74; H 1.56 0.16 0.77; Cl 3.87 1.27 1.61"}], "lowest_complexes_found": [{"what": "the products' complex", "enthalpy_over_the_free_reactants_at_298_K_kJ_mol": {"ωB97M-V": -54.8, "PW6B95-D3(BJ)": -51.4, "PBE0-D3(BJ)": -50.9, "r²SCAN-D4": -46.0, "range": "8.8 kJ/mol, 17% of their mean size", "signs": "agree"}, "entropy_at_298_K_J_mol_K": -177.9, "parting": ["Ru–O 2.20 Å, order 0.18", "Si–H 3.75 Å, order 0.00"], "forming": ["Ru–H 1.58 Å, order 0.90", "Si–O 1.66 Å, order 1.04; summed over that group's 2 donor atoms, 1.11"], "charge_on_the_first_reactants_atoms_e": -0.01}, {"what": "an intermediate with both the old and the new bonds", "enthalpy_over_the_free_reactants_at_298_K_kJ_mol": {"ωB97M-V": 32.6, "PW6B95-D3(BJ)": 30.0, "PBE0-D3(BJ)": 35.7, "r²SCAN-D4": 46.1, "range": "16.1 kJ/mol, 45% of their mean size", "signs": "agree"}, "entropy_at_298_K_J_mol_K": -181.6, "parting": ["Ru–O 2.15 Å, order 0.30; summed over that group's 2 donor atoms, 0.33", "Si–H 1.68 Å, order 0.45"], "forming": ["Ru–H 1.67 Å, order 0.51", "Si–O 1.75 Å, order 0.85"], "other_bonds_between_the_two": ["Ru–Si 2.92 Å, order 0.25"], "charge_on_the_first_reactants_atoms_e": 0.24}]}], "rates": {"°C": [100, 200, 300, 400], "log10_rate_constant_cm3_per_molecule_and_s": {"ωB97M-V": [-26.6, -24.4, -22.9, -21.9], "PW6B95-D3(BJ)": [-26.1, -24.0, -22.6, -21.6], "PBE0-D3(BJ)": [-27.0, -24.7, -23.2, -22.1], "r²SCAN-D4": [-28.3, -25.7, -24.0, -22.8], "range": [2.2, 1.7, 1.4, 1.2]}, "ωB97M-V_log10_chance_per_collision": [-17.0, -14.8, -13.4, -12.4], "ωB97M-V_limited_at_300_°C_by": "a saddle", "ωB97M-V_tunnelling_factor_at_the_highest_saddle": [1.0, 1.0, 1.0, 1.0]}, "doubts": ["Some of these results are doubtful; see the notes after them."], "notes_on_the_results": {"doubts": ["On the potential the singlet saddle's descent towards the products stops in a strained form, about 46 kJ/mol over them. The way between the two wasn't sought, so the barrier may be higher."]}, "run_times": ["search over shapes, conformers and spins, with the learned potential OrbMol-v2 (33 atoms): 311 s on 16 vCPUs (AMD EPYC).", "ωB97X-D3(BJ) relaxations and vibrations, and single points in four functionals, in PySCF (33 atoms): 7,561 s on 32 vCPUs (AMD EPYC).", "search over shapes, conformers and spins, with the learned potential OrbMol-v2, 3 runs (5 to 20 atoms): 13 to 145 s each on 4 vCPUs (AMD EPYC, Intel Xeon).", "ωB97X-D3(BJ) relaxations and vibrations, and single points in four functionals, in PySCF (5 atoms): 66 s on 4 vCPUs (AMD EPYC).", "ωB97X-D3(BJ) relaxations and vibrations, and single points in four functionals, in PySCF (20 atoms): 1,544 s on 16 vCPUs (AMD EPYC).", "ωB97X-D3(BJ) relaxations and vibrations, and single points in four functionals, in PySCF (18 atoms): 1,110 s on 8 vCPUs (AMD EPYC).", "search for a reaction's path, with the learned potential OrbMol-v2, 2 runs (38 atoms): 2,517 to 3,971 s each on 16 vCPUs (AMD EPYC, Intel Xeon).", "ωB97X-D3(BJ) saddle search and vibrations, and single points in four functionals, in PySCF, 2 runs (38 atoms): 11,309 to 45,492 s each on 32 vCPUs (AMD EPYC).", "ωB97X-V saddle search and vibrations, and single points in four functionals, in PySCF (38 atoms): 33,097 s on 32 vCPUs (AMD EPYC).", "ωB97X-D3(BJ) relaxation of a complex, its vibrations, and single points in four functionals, in PySCF, 2 runs (38 atoms): 14,366 to 17,813 s each on 32 vCPUs (AMD EPYC)."]}